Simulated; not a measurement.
{"formula": "Cu4GeP8", "space_group": "I4_1/a", "property": "Bader charges", "method": {"name": "r²SCAN, with Bader's analysis of the density", "program": "our DFT code", "known_error": "In our tests on over 100 crystals, our DFT code's and VASP's mean charges of an element differed by 0.01 e in the median, and by about 0.3 e at most, in perchlorates, where our DFT code's match a calculation with all the electrons."}, "notes": ["Sites are numbered by element in the order of the structure's list, and are given only where an element's atoms differ by 0.05 e or more.", "A Bader charge is not an oxidation state: in a salt it's usually smaller, and in an alloy it also counts how the atoms share the space.", "Our own script averages the atoms' charges, and gives any maximum of the density on a bond between two like atoms of a non-metal or metalloid to those atoms.", "The remaining notes are on the crystal's structure and ground state.", "The gap in r²SCAN is typically 20 to 30% too narrow, by our tests."], "structure": {"origin_choice": 2, "cell": {"a": 12.269, "c": 5.708}, "sites": [["Cu", "16f", 0.0112, 0.0456, 0.6911], ["Ge", "4a", 0, 0.25, 0.125], ["P", "16f", 0.0914, 0.1333, 0.3782], ["P", "16f", 0.1536, 0.478, 0.1022]], "relaxed_in": "r²SCAN", "starting_structure": "a guess, made by putting other elements into another crystal's structure, and relaxing or resizing it with learned potentials"}, "values": {"mean_charges_e": {"Cu": 0.3, "Ge": 0.75, "P": -0.25}, "charges_of_unlike_sites_e": {"P1": -0.43, "P2": -0.06}, "mean_basin_volumes_Å3": {"Cu": 13.5, "Ge": 15.1, "P": 18.2}}, "ground_state": {"method": "r²SCAN", "program": "our DFT code", "energy_above_hull_meV_per_atom": 14, "magnetic_order": "none"}, "run_times": {"this_property": ["Our DFT code, r²SCAN single point with Bader charges (26 atoms, 81 k-points): 82 s on 4 vCPUs (Intel Xeon)."]}}